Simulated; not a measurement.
{"material": "amorphous Ge₄₀Si₁₄Se₂₄.₄Te₂₁.₆", "family": "chalcogenide glasses", "design": {"Ge": 40, "As": 0, "Sb": 0, "Si": 14, "Ga": 0, "chalcogens": {"Se": 53, "Te": 47}}, "nominal_atomic_percent": {"Ge": 40, "Si": 14, "Se": 24.38, "Te": 21.62}, "method": "One small cell of this glass, which a learned potential quenched from the melt. r²SCAN-D3 in the DFT code relaxed the atoms without spin, in a cell whose volume the potential had set, and HSE06 was run on the result. A gap lies between a cell's highest filled and lowest empty levels at Γ. The gap without tail states leaves about four orbitals per hundred atoms out of each band. The formation energy is from the elements' crystals, with no correction. The quench is many orders of magnitude faster than any real melt's, and the glass has no hydrogen or pores, so a deposited film may be denser or lighter. This composition may crystallise or unmix when it is really melted. In tests r²SCAN-D3 lowered the potential's resting cells by 20 to 75 meV/atom, so the potential's structures are approximate.", "check_against_measurements": "None of these values has been checked against measurements.", "atoms_in_the_cell": {"Ge": 32, "Se": 20, "Si": 11, "Te": 17}, "shows_crystalline_order": false, "formation_energy_ev_per_atom": -0.04, "r2scan_gap_ev": 0.349, "r2scan_gap_without_tail_states_ev": 1.265, "hse06_gap_ev": 0.555, "hse06_gap_without_tail_states_ev": 1.598, "relaxation": {"converged": true, "steps": 17, "energy_change_ev": -2.195, "largest_force_left_ev_per_angstrom": 0.036}, "structure_from_the_learned_potential": {"cubic_cell_side_angstrom": 13.261, "positions_angstrom": {"Ge": [[2.549, 11.93, 6.443], [8.735, 11.962, 12.757], [7.667, 11.925, 3.881], [0.87, 9.913, 3.298], [10.291, 4.285, 12.676], [0.572, 8.243, 5.323], [5.718, 0.181, 8.705], [3.121, 2.325, 4.436], [7.493, 1.774, 7.936], [12.613, 7.713, 12.78], [9.362, 12.188, 1.91], [2.563, 2.757, 6.86], [1.532, 6.525, 11.886], [1.886, 6.564, 2.323], [5.689, 0.577, 11.138], [13.071, 0.589, 8.949], [9.144, 1.494, 9.894], [2.581, 10.307, 1.493], [7.953, 0.892, 11.969], [10.457, 1.224, 1.817], [11.981, 7.917, 8.994], [8.192, 2.972, 0.042], [3.378, 0.557, 7.924], [4.274, 3.672, 2.559], [6.804, 8.538, 10.961], [3.648, 12.452, 2.235], [4.312, 2.537, 12.053], [12.467, 10.241, 12.895], [6.986, 5.534, 10.736], [10.845, 11.609, 11.435], [10.537, 8.129, 3.253], [10.208, 4.17, 3.374]], "Se": [[1.311, 7.785, 9.684], [4.864, 11.727, 12.037], [8.297, 9.97, 5.179], [7.678, 6.802, 7.383], [5.382, 4.345, 9.237], [11.433, 8.21, 5.512], [6.191, 4.153, 5.553], [1.177, 10.422, 7.764], [1.473, 10.976, 12.734], [3.996, 6.876, 6.869], [12.115, 12.293, 5.488], [12.13, 5.61, 8.147], [6.458, 9.718, 1.422], [11.86, 2.247, 3.412], [6.175, 4.256, 12.798], [4.358, 7.117, 2.695], [5.065, 0.975, 5.111], [1.339, 4.375, 10.653], [9.955, 4.262, 5.832], [4.289, 10.529, 5.502]], "Si": [[5.135, 12.171, 4.133], [4.384, 8.699, 1.071], [1.012, 5.657, 8.83], [0.964, 11.968, 4.616], [6.786, 10.523, 12.53], [11.313, 0.609, 10.649], [5.789, 5.533, 7.343], [8.088, 5.492, 5.546], [8.448, 11.286, 7.04], [12.633, 11.828, 7.67], [2.388, 5.238, 6.952]], "Te": [[2.138, 4.19, 1.093], [8.653, 0.314, 5.972], [8.163, 6.63, 3.3], [2.072, 0.382, 10.201], [9.39, 4.128, 10.123], [11.932, 2.021, 12.676], [10.533, 7.463, 11.241], [0.957, 5.504, 4.825], [10.469, 10.82, 8.68], [12.018, 6.406, 1.746], [13.23, 2.507, 7.16], [4.896, 1.367, 1.183], [11.671, 10.677, 2.162], [8.103, 2.483, 2.626], [4.343, 7.806, 11.948], [1.48, 0.598, 2.993], [6.542, 10.902, 8.668]]}}, "structure_relaxed_by_dft": {"cubic_cell_side_angstrom": 13.261, "positions_angstrom": {"Ge": [[2.539, 12.054, 6.44], [8.741, 12.019, 12.843], [7.617, 12.125, 3.954], [0.855, 9.858, 3.409], [10.264, 4.506, 12.318], [0.518, 8.162, 5.425], [5.81, 0.321, 8.723], [3.09, 2.379, 4.355], [7.505, 1.945, 7.768], [12.135, 7.762, 12.526], [9.427, 12.277, 1.963], [2.345, 2.684, 6.801], [1.634, 6.763, 12.035], [2.075, 6.597, 2.315], [5.552, 0.578, 11.18], [12.901, 0.565, 9.036], [9.054, 1.253, 9.763], [2.587, 10.167, 1.511], [7.868, 0.865, 11.899], [10.613, 1.255, 1.838], [12.4, 8.196, 9.913], [8.272, 3.059, 12.976], [3.403, 0.647, 7.951], [4.346, 3.68, 2.471], [7.041, 8.667, 11.126], [3.727, 12.385, 2.171], [4.154, 2.461, 12.187], [12.295, 10.215, 12.992], [7.008, 5.255, 10.476], [10.584, 11.198, 11.355], [10.673, 7.723, 3.138], [10.476, 4.298, 3.452]], "Se": [[1.726, 7.902, 9.755], [4.866, 11.613, 11.906], [8.031, 10.008, 5.057], [7.626, 6.737, 7.419], [5.38, 4.004, 9.028], [11.353, 7.876, 5.369], [6.16, 4.358, 5.304], [1.108, 10.548, 7.717], [1.389, 10.825, 12.809], [3.961, 6.793, 7.055], [12.172, 12.567, 5.341], [12.1, 6.218, 8.536], [6.438, 9.848, 1.58], [12.038, 2.313, 3.355], [6.107, 4.152, 12.64], [4.523, 7.034, 2.831], [5.031, 1.071, 5.173], [1.5, 4.591, 10.839], [9.847, 4.111, 5.847], [4.305, 10.628, 5.57]], "Si": [[5.081, 12.29, 4.174], [4.523, 8.607, 1.202], [1.042, 5.813, 8.972], [0.993, 12.015, 4.598], [6.807, 10.588, 12.657], [11.124, 0.341, 10.713], [5.742, 5.422, 7.279], [8.135, 5.52, 5.517], [8.517, 11.214, 6.944], [12.536, 11.906, 7.512], [2.302, 5.175, 7.04]], "Te": [[2.102, 4.179, 1.156], [8.837, 0.283, 6.02], [8.174, 6.756, 3.273], [1.989, 0.31, 10.117], [9.458, 3.904, 9.825], [11.691, 1.954, 12.674], [9.602, 7.68, 11.516], [1.056, 5.509, 4.796], [10.609, 10.377, 8.178], [12.146, 6.324, 1.508], [13.038, 2.657, 7.436], [5.058, 1.218, 1.245], [11.509, 10.346, 2.292], [8.426, 2.677, 2.386], [4.576, 7.742, 12.082], [1.614, 0.565, 2.911], [6.722, 11.061, 8.728]]}}, "run_times": ["a learned potential's quench at 0.5 K/ps in LAMMPS, 4 melts to a run, 4 runs (398 to 402 atoms): 4,725 to 7,957 s each on 4 vCPUs (AMD EPYC).", "a learned potential's quench of 6 small cells in LAMMPS (78 atoms): 178 s on 4 vCPUs (AMD EPYC).", "r²SCAN-D3 relaxation, 6 runs (78 to 80 atoms): 106 to 438 s each on 16 vCPUs (AMD EPYC, Intel Xeon).", "r²SCAN-D3 single point, 6 runs (78 to 80 atoms): 7 to 20 s each on 16 vCPUs (AMD EPYC, Intel Xeon).", "HSE06 single point, 6 runs (78 to 80 atoms): 25 to 78 s each on 16 vCPUs (AMD EPYC, Intel Xeon)."]}